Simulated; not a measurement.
{"property": "nucleation of a metal on a surface: a small cluster, flat against heaped", "metal": "Ta", "atoms": 3, "substrate": "α-cristobalite SiO₂(101) with 4.9 single silanols per nm²", "series": ["Ta clusters on α-cristobalite SiO₂(101) with 4.9 single silanols per nm², by the number of atoms", "Clusters of 3 atoms on α-cristobalite SiO₂(101) with 4.9 single silanols per nm², by the metal", "Clusters of 3 Ta atoms, by the substrate"], "slab": "The slab was cut from the bulk crystal, with two sheets of tetrahedra. Its lowest layers are held at the bulk's places, and their cut bonds are capped with H. Its top was annealed with the learned potential PET-MAD-S 1.6, and r²SCAN+rVV10 then chose among several forms. Its cell has 112 atoms.", "method": "Plane-wave PAW DFT, with a dipole correction, a 2×2 k-mesh and 0.03 eV of Gaussian smearing, from which the energies are extrapolated to none. r²SCAN+rVV10 (cutoff 570 eV) chose the structures. PBEsol (510 eV) and rev-vdW-DF2 (510 eV) relaxed those again wherever they give a value, with no wider search. All are on r²SCAN+rVV10's lattice. In the DFT code each final energy had a search for lower electronic states with collinear spins, which doesn't try every magnetic order. There is no spin–orbit, zero-point or thermal term, and no vibrations were calculated. The free atom is in each method's lowest state, which needn't be the real atom's.", "search": "The learned potentials PET-MAD-S v1.6.0 and PET-OMat-S v1.0.0 (with D3) and a third one relaxed 410 random, grown and altered starts, and any that split or came within 4.3 Å of its periodic image was dropped. r²SCAN+rVV10 at 450 eV on a 1×1 k-mesh shifted off Γ began to relax 20 of their low structures, and went on with 12, of which 4 had the full settings. A potential also chose some of the relaxations' steps, but every structure here ends on DFT's own forces (at most 0.06 eV/Å, or 0.08 in the other relaxed methods).", "definitions": "A cluster is heaped if an atom sits on top of others, or stands over 1.2 Å above one and clearly further from the slab, so an upright one counts. Any other is called flat, and can be tilted, puckered or even three-dimensional. Either may be a saddle. One under which a bond of the slab has parted counts apart, as reacted. Reactions, alloying and defects weren't searched for. But for their difference, the energies are of the lower of flat and heaped, and a positive binding is a gain.", "known_errors": "This method missed our own marks against measurements. In r²SCAN+rVV10, dimers' binding on metals had a median error of 47% (0.09 eV; always guessing the measured median gives 34%), too strong in 6 of 14, with the right sign in 10 of 11 changes over 0.1 eV. Lone atoms' binding, nearly all on metals, had a median error of 26% (0.53 eV; always guessing the measured median gives 15%), too strong in 21 of 26, with the right sign in 48 of 62 changes over 0.1 eV. Whether the flat cluster of six is the lower gave the observed wetting in 50 of 59 pairs, and wrongly said 'wets' in 9 and 'does not wet' in 0, while guessing that metals alone are wetted gets 50. No nitride, silica or passivated face was among these. A search of twice the effort from another seed, on 25 random pairs of this sort, ended over 0.1 eV lower for 8 of 129 structures and as much higher for 1 (by at most 1.2 eV, or 11% of that one's binding against free atoms). It found 6 forms that the first hadn't, and missed 3. With a denser mesh (and a metal one layer thicker) or a wider sheet, the binding per atom of 12 clusters of four against free atoms moved by at most 0.09 eV (2%). Heaped less flat moved by at most 0.11 eV (10% of its mean size), but for one case whose new search missed the lowest heap, by 2.0 eV.", "doubts": ["Some of these results are doubtful; see the notes after them."], "energies_eV": {"binding per atom, against lone adatoms": {"r²SCAN+rVV10": 2.86}, "binding of the last atom, against a lone adatom": {"r²SCAN+rVV10": 4.65}, "energy per atom over the bulk metal": {"r²SCAN+rVV10": 4.23, "PBEsol": 4.19, "rev-vdW-DF2": 4.06}, "binding per atom, against free atoms": {"r²SCAN+rVV10": 4.08, "PBEsol": 4.74, "rev-vdW-DF2": 4.2}}, "changes_of_form": ["In PBEsol the heaped cluster reacted with the surface.", "Of the heaped structures that r²SCAN+rVV10 followed, 5 reacted with the surface. So the one that is given may be barely stable, or a saddle."], "reacted_over_the_lowest_intact_in_r²SCAN+rVV10_eV": -4.99, "structures_in_r²SCAN+rVV10": {"surface_cell_ang": [[12.86, 0.0], [-2.05, 12.69]], "flat": {"shape": "planar", "raised_atoms": 0, "distances_between_neighbours_ang": [2.39, 2.47, 2.6], "each_atom's_nearest_in_the_slab_ang": ["O 2.41, O 2.44, H 2.67", "O 2.14", "O 2.15"], "heights_over_the_clean_slab's_highest_atom_but_H_ang": [0.66, 0.79, 1.37], "largest_move_of_a_slab_atom_but_H_ang": 1.13, "bader_charge_e": 1.14, "atoms'_Hirshfeld_moments_muB": [1.3, 0.8, 0.7], "moment_of_the_cell_muB": 3.0, "highest_filled_and_lowest_empty_level_on_the_mesh_from_the_vacuum_eV": [-3.81, -2.83], "binding_within_the_cluster_lifted_off_and_frozen_eV": 9.09, "binding_of_that_frozen_cluster_to_the_slab_eV": 3.15, "distance_to_its_periodic_image_ang": 10.3, "atoms_from_its_middle_ang": ["Ta 0.98 -1.09 -0.28", "Ta 0.28 1.41 -0.15", "Ta -1.26 -0.32 0.43"], "nearest_slab_atoms_ang": ["O 0.05 1.87 -2.23", "O -2.51 -0.58 -1.29", "O 1.27 -1.55 -2.63", "O 2.36 -3.01 -0.85", "Si -1.34 0.67 -2.01", "H -1.00 -2.81 -0.78", "H -2.53 -1.48 -1.65", "Si 2.61 -2.45 -2.38", "H 2.22 -3.95 -0.69", "H -4.39 -0.23 -0.85"]}, "heaped": {"shape": "planar", "raised_atoms": 1, "distances_between_neighbours_ang": [2.43, 2.45, 2.47], "each_atom's_nearest_in_the_slab_ang": ["O 2.13", "O 2.24, H 2.46", "H 2.49, H 2.52"], "heights_over_the_clean_slab's_highest_atom_but_H_ang": [1.56, 0.25, 2.07], "largest_move_of_a_slab_atom_but_H_ang": 0.98, "bader_charge_e": 0.85, "atoms'_Hirshfeld_moments_muB": [0.1, 0.2, 0.7], "moment_of_the_cell_muB": 1.0, "highest_filled_and_lowest_empty_level_on_the_mesh_from_the_vacuum_eV": [-3.53, -2.64], "binding_within_the_cluster_lifted_off_and_frozen_eV": 9.19, "binding_of_that_frozen_cluster_to_the_slab_eV": 2.07, "distance_to_its_periodic_image_ang": 10.5, "atoms_from_its_middle_ang": ["Ta 1.19 -0.71 0.27", "Ta -0.05 0.97 -1.05", "Ta -1.14 -0.26 0.78"], "nearest_slab_atoms_ang": ["O 1.48 -2.20 -1.22", "O -0.12 -0.07 -3.03", "H -2.51 0.93 -0.93", "H -2.14 -1.22 -1.32", "Si 1.24 -0.98 -2.43", "O -1.25 3.16 -2.55", "H 1.25 -3.15 -1.34", "O -3.12 1.67 -1.27", "O 2.62 -0.12 -2.66", "O -2.75 -1.98 -1.53", "Si -2.63 2.28 -2.69"]}, "reacted": {"shape": "planar", "distances_between_neighbours_ang": [2.45, 2.49, 2.55], "each_atom's_nearest_in_the_slab_ang": ["O 1.94, H 1.97, H 1.98", "H 1.90, O 1.96", "H 1.88, O 2.25"], "heights_over_the_clean_slab's_highest_atom_but_H_ang": [1.62, 1.76, 1.85], "slab_bonds_parted": {"H–O": 2}, "largest_move_of_a_slab_atom_but_H_ang": 0.77, "bader_charge_e": 2.52, "atoms'_Hirshfeld_moments_muB": [-0.1, 0.1, 0.9], "moment_of_the_cell_muB": 1.0, "highest_filled_and_lowest_empty_level_on_the_mesh_from_the_vacuum_eV": [-3.85, -2.85], "distance_to_its_periodic_image_ang": 10.5, "atoms_from_its_middle_ang": ["Ta -0.97 -1.02 -0.12", "Ta -0.41 1.41 0.01", "Ta 1.39 -0.39 0.11"], "nearest_slab_atoms_ang": ["H 0.30 -1.29 1.35", "H -1.56 0.40 1.14", "O -1.33 -1.60 -1.94", "O -0.91 2.41 -1.59", "O 2.69 -0.84 -1.68", "H 2.80 -1.80 -1.70"]}}, "lone_adatom": {"binding_against_the_free_atom_eV": {"r²SCAN+rVV10": 1.22}, "in_r²SCAN+rVV10": {"each_atom's_nearest_in_the_slab_ang": ["O 2.14, O 2.16"], "heights_over_the_clean_slab's_highest_atom_but_H_ang": [0.55], "largest_move_of_a_slab_atom_but_H_ang": 0.58, "bader_charge_e": 0.31, "atoms'_Hirshfeld_moments_muB": [2.7], "moment_of_the_cell_muB": 3.0, "highest_filled_and_lowest_empty_level_on_the_mesh_from_the_vacuum_eV": [-3.37, -2.01]}}, "free_atom's_unpaired_electrons": {"r²SCAN+rVV10": 3.0, "PBEsol": 3.0, "rev-vdW-DF2": 3.0, "HSE06+D3(BJ)": 3.0}, "bulk_metal_cohesive_energy_eV": {"r²SCAN+rVV10": 8.3, "PBEsol": 8.93, "rev-vdW-DF2": 8.26}, "clean_slab_in_r²SCAN+rVV10": {"band_edges_from_the_vacuum_on_a_2x2_mesh_through_Gamma_eV": [-8.31, -1.59]}, "other_runs": "Those of the lone adatom, the clean slab and the other references are in this pair's record of two atoms, and each smaller cluster's in its own.", "notes_on_the_results": {"doubts": ["Under the flat cluster of 2, a slab atom over 4.5 Å away moved by 1.4 Å, so its energy may include a change of the surface itself.", "Under the flat cluster, a slab atom over 4.5 Å away moved by 0.4 Å, so its energy may include a change of the surface itself.", "With 3 Ta, a heaped structure that was about 0.8 eV lower on the rough settings didn't keep that form as it was relaxed further. So the heaped one that is left lies high, and the energies that would rest on it are left out.", "With 1, 2 and 3 Ta a reacted structure lies lower in r²SCAN+rVV10, so the intact ones that the energies use are only metastable."]}, "run_times": ["relaxations with a learned potential, and not DFT, 4 runs (115 atoms): 1 to 49 s each on one shared H100.", "search for a cluster's structures on the learned potential PET-MAD-S v1.6.0 (115 atoms): 1,503 s on 8 vCPUs (AMD EPYC).", "search for a cluster's structures on the learned potential PET-OMat-S v1.0.0 (115 atoms): 1,090 s on 8 vCPUs (AMD EPYC).", "r²SCAN+rVV10 points of a first look at a cluster, in the DFT code, 11 runs (115 atoms): 253 to 529 s each on 8 vCPUs (AMD EPYC, Intel Xeon).", "r²SCAN+rVV10 points of a first look at a cluster (first steps chosen on PET-MAD-S v1.6.0, corrected to them), in the DFT code, 5 runs (115 atoms): 310 to 549 s each on 8 vCPUs (AMD EPYC, Intel Xeon).", "r²SCAN+rVV10 points of a first look at a cluster (first steps chosen on PET-OMat-S v1.0.0, corrected to them), in the DFT code, 4 runs (115 atoms): 364 to 429 s each on 8 vCPUs (AMD EPYC).", "r²SCAN+rVV10 points that relax a cluster, in the DFT code, 8 runs (115 atoms): 242 to 2,354 s each on 8 vCPUs (AMD EPYC, Intel Xeon).", "r²SCAN+rVV10 points that relax a cluster (first steps chosen on PET-OMat-S v1.0.0, corrected to them), in the DFT code, 2 runs (115 atoms): 405 to 1,258 s each on 8 vCPUs (AMD EPYC).", "r²SCAN+rVV10 points that relax a cluster (first steps chosen on PET-MAD-S v1.6.0, corrected to them), in the DFT code, 2 runs (115 atoms): 587 to 914 s each on 8 vCPUs (AMD EPYC).", "r²SCAN+rVV10 points that relax a cluster, with the search for lower states, in the DFT code, 4 runs (115 atoms): 473 to 1,878 s each on 16 vCPUs (AMD EPYC, AMD EPYC 9R45).", "PBEsol points that relax a cluster, with the search for lower states, in the DFT code, 3 runs (115 atoms): 694 to 1,651 s each on 16 vCPUs (AMD EPYC, Intel Xeon).", "rev-vdW-DF2 points that relax a cluster, with the search for lower states, in the DFT code, 2 runs (115 atoms): 594 to 654 s each on 16 vCPUs (AMD EPYC, Intel Xeon).", "r²SCAN+rVV10 single points of a cluster lifted off its slab, with the search for lower states, in the DFT code, 2 runs (3 atoms): 136 to 187 s each on 8 vCPUs (AMD EPYC)."]}